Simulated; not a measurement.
{"formula": "Zr2NiIr", "space_group": "Pmn2_1", "property": "Bader charges", "method": {"name": "r²SCAN, with Bader's analysis of the density", "program": "our DFT code", "known_error": "In our tests on over 100 crystals, our DFT code's and VASP's mean charges of an element differed by 0.01 e in the median, and by about 0.3 e at most, in perchlorates, where our DFT code's match a calculation with all the electrons."}, "notes": ["Sites are numbered by element in the order of the structure's list, and are given only where an element's atoms differ by 0.05 e or more.", "A Bader charge is not an oxidation state: in a salt it's usually smaller, and in an alloy it also counts how the atoms share the space.", "Our own script averages the atoms' charges, and gives any maximum of the density on a bond between two like atoms of a non-metal or metalloid to those atoms.", "Electrons between the atoms, as in an electride, count as an atom's unless the density has a maximum there.", "The values leave out spin–orbit coupling."], "caution": "The crystal's structure or ground state is in some doubt; see the notes after the results.", "structure": {"cell": {"a": 4.258, "b": 6.341, "c": 5.228}, "sites": [["Zr", "2a", 0, 0.0678, 0], ["Zr", "2a", 0, 0.575, 0.2248], ["Ni", "2a", 0, 0.6995, 0.7047], ["Ir", "2a", 0, 0.213, 0.5095]], "relaxed_in": "r²SCAN", "starting_structure": "a guess, made by putting other elements into another crystal's structure, and relaxing or resizing it with learned potentials"}, "values": {"mean_charges_e": {"Zr": 1.59, "Ni": -1.06, "Ir": -2.13}, "charges_of_unlike_sites_e": {"Zr1": 1.62, "Zr2": 1.56}, "mean_basin_volumes_Å3": {"Zr": 14.0, "Ni": 17.4, "Ir": 25.3}}, "ground_state": {"method": "r²SCAN", "program": "our DFT code", "energy_above_hull_meV_per_atom": 0, "magnetic_order": "none"}, "notes_on_the_results": {"notes": ["The remaining notes are on the crystal's structure and ground state.", "Learned potentials relaxed some other structures of this formula and put them higher, and DFT didn't calculate them, so one may still be lower."]}, "run_times": {"this_property": ["Our DFT code, r²SCAN single point with Bader charges (8 atoms, 630 k-points): 52 s on 4 vCPUs (AMD EPYC)."]}}